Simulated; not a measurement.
{"reaction": "GeH4 + Si2Cl6 → GeH3SiCl3 + SiHCl3", "what": "Silylation in the gas: H on Ge changes places with SiCl3 on the Si of Si2Cl6.", "about": "One reaction of two uncharged molecules in the gas. The first is a precursor for atomic layer or chemical vapour deposition, a fragment of one or the product of its earlier exchanges, and the other a co-reactant, etchant, by-product or radical that it may meet. Such reactions run where doses overlap, and are only analogues of those on a surface. The reaction was listed by rule, so the same pair may react faster in another way, and its molecules may never have been made. Each is taken as a monomer, though some, such as BH3 and many of Al's, dimerise. Formulas show which atoms are joined, and no multiple bonds.", "method": {"program": "PySCF 2.15.1, in Gaussian basis sets with density fitting. Elements beyond Kr have scalar-relativistic core potentials, and lighter ones no relativity.", "search": "The learned potential OrbMol-v2 searched each molecule's shapes, conformers and spins. It sought the path from random guesses with the bonds half made, and by drawing the free molecules together, and followed each saddle down on both sides. Isomers of one complex are taken to interconvert freely.", "structures": "The lowest few forms of each molecule and the lowest path's saddles were relaxed in ωB97X-D3(BJ), in def2-TZVP with def2-SVP on C and H. So were that path's intermediates, and the reactants' complex and the deepest one where the potential binds them by over 34 kJ/mol, in one whole spin. That functional also gave the harmonic vibrations (by finite differences), the dipoles, the Mayer bond orders and the Hirshfeld charges, whose free atoms are spherical, spin-restricted Hartree–Fock ones.", "energies": "Single points on those structures in def2-TZVPD, with no counterpoise correction. ωB97M-V is the main method, and each molecule has the spin that is lowest in it. Open shells are unrestricted, and so is a singlet saddle, pair's complex or molecule with a partly filled d shell, where ωB97X-D3(BJ) finds that lower. Those states were tested for stability only in that functional, from which the others start. The d⁰ molecules of Cr, Ru and Os were tested too, unless a doubt says otherwise, but are taken as open shells only where all four functionals prefer that by 8 kJ/mol or more, since exact exchange favours it. Other singlet molecules are restricted and untested. r²SCAN has no exact exchange, and usually puts barriers too low. Spin–orbit coupling is left out, but for the levels of free O, OH and halogen atoms, which are from separate first-order PBE0 runs in our DFT code.", "CCSD(T)": "On restricted Hartree–Fock orbitals with a frozen core, in def2-TZVPP, plus MP2's change on going to def2-QZVPP. It isn't extrapolated to a complete basis. Transition metals' outer s and p shells, and the d shells of Ga to Br and In to I, are correlated in these valence bases with no counterpoise correction, which overbinds their saddles and complexes (by up to 26 kJ/mol, or 39%, in a few tests in MP2).", "thermal_terms": "Ideal gases at 1 bar, of rigid rotors with unscaled harmonic vibrations, each in one conformer. The entropy of modes under about 100 cm⁻¹ is damped by Grimme's formula. All the methods share these terms.", "rates": "Transition-state theory from the free reactants over each saddle, with Eckart's tunnelling. That is in series with their meeting, as hard spheres 5 Å across, and with the products' parting, by detailed balance with such a meeting (or for a single product, with its falling apart at kT/h). They're forward rates, in the limit of high pressure, with any complex in a steady state. An error of 10 kJ/mol changes one eightfold at 300 °C. The shared entropies' error can be tenfold too, and isn't in the spread."}, "known_errors": ["Against measurements on small molecules, ωB97M-V missed three of our five marks. Its reaction enthalpies are off by 7 kJ/mol on average (8%) in 27 cases with no transition metal, which passed, and by 20 (24%) in 14 with one, which missed. Its 16 rates of abstraction are off threefold on average, which passed. Its 12 other rates are off twentyfold, and their changes between like cases by 106%, which missed. The worst are its only two of transition metals: Ti(NMe2)4 with NH3 is ten million times too slow, for no known reason, and Fe(CO)4 with H2, which changes spin, 20,000 times too fast. Its 20 activation energies are off by 7 kJ/mol (42%), which missed. In that order CCSD(T), which lacks that Ti case, is off by 6%, 16%, elevenfold, eightfold and 21%. Four more cases have no calculated rate. Nearly all the rates are of silanes and germanes, and none is of Mo, W, Ru, Rh or Ir, nor of an exchange between centres, a silylation, an addition to an oxo or a transfer of O.", "In 47 random cases with a rate, most of them small, a separate search from other random starts gave one over ten times higher in 1 (2%), by 300,000 times, and over ten times lower in 2.", "DFT refines only the potential's lowest saddle for a stage, unless that fails. "], "molecules": {"GeH4": {"spin": "singlet", "reacting_bonds": ["Ge–H 1.53 Å, order 0.96"], "charges_e": ["Ge +0.24"], "dipole_D": 0.0, "symmetry_number": 12}, "Si2Cl6": {"spin": "singlet", "reacting_bonds": ["Si–Si 2.31 Å, order 0.90"], "charges_e": ["Si +0.24"], "dipole_D": 0.0, "symmetry_number": 6}, "GeH3SiCl3": {"spin": "singlet", "reacting_bonds": ["Ge–Si 2.35 Å, order 0.97"], "charges_e": ["Ge +0.19"], "dipole_D": 1.5, "symmetry_number": 3}, "SiHCl3": {"spin": "singlet", "reacting_bonds": ["Si–H 1.47 Å, order 0.94"], "charges_e": ["Si +0.35"], "dipole_D": 0.83, "symmetry_number": 3}}, "reaction_enthalpy_at_298_K_kJ_mol": {"ωB97M-V": -19.3, "PW6B95-D3(BJ)": -16.0, "PBE0-D3(BJ)": -13.9, "r²SCAN-D4": -15.6, "CCSD(T)": -19.8, "range": "5.9 kJ/mol, 35% of their mean size", "signs": "agree"}, "of_which_zero_point_kJ_mol": 4.1, "reaction_entropy_at_298_K_J_mol_K": 35.3, "ωB97M-V_reaction_free_energy_at_1_bar_kJ_mol": {"100 °C": -33.0, "200 °C": -37.4, "300 °C": -42.0, "400 °C": -46.6}, "paths": [{"whole_spin": "singlet", "tries": 192, "path": "The lowest found. A lower one may exist.", "stages": [{"saddle_between": "the reactants' complex and the products' complex, by descents in DFT", "imaginary_mode_cm-1": "330i", "enthalpy_over_the_free_reactants_at_298_K_kJ_mol": {"ωB97M-V": 268.8, "PW6B95-D3(BJ)": 250.1, "PBE0-D3(BJ)": 251.8, "r²SCAN-D4": 261.4, "CCSD(T)": 282.3, "range": "32.2 kJ/mol, 12% of their mean size", "signs": "agree"}, "of_which_zero_point_kJ_mol": 6.7, "entropy_at_298_K_J_mol_K": -149.7, "parting": ["Ge–H 1.82 Å, order 0.28", "Si–Si 2.65 Å, order 0.55"], "forming": ["Ge–Si 2.82 Å, order 0.33", "Si–H 1.53 Å, order 0.62"], "other_bonds_between_the_two": ["Ge–Si 2.76 Å, order 0.34"], "charge_on_the_first_reactants_atoms_e": 0.24, "structure_Å": "Ge 0.00 0.00 0.00; H 0.97 1.10 0.42; H 0.83 -1.25 -0.35; H -1.20 -0.33 0.88; H -0.67 -0.52 -1.61; Cl -2.38 -1.01 -3.43; Si -1.70 0.48 -2.12; Cl -3.43 0.67 -1.04; Cl -0.86 1.71 -3.52; Si -1.01 2.56 -0.62; Cl -2.37 3.88 -1.41; Cl -1.35 2.66 1.42; Cl 0.82 3.45 -0.93"}]}], "rates": {"°C": [100, 200, 300, 400], "log10_rate_constant_cm3_per_molecule_and_s": {"ωB97M-V": [-51.8, -43.7, -38.3, -34.5], "PW6B95-D3(BJ)": [-49.2, -41.6, -36.6, -33.0], "PBE0-D3(BJ)": [-49.4, -41.8, -36.7, -33.2], "r²SCAN-D4": [-50.8, -42.8, -37.6, -33.9], "CCSD(T)": [-53.7, -45.1, -39.5, -35.5], "range": [4.5, 3.5, 2.9, 2.5]}, "ωB97M-V_log10_chance_per_collision": [-42.3, -34.2, -28.8, -25.1], "ωB97M-V_limited_at_300_°C_by": "a saddle", "ωB97M-V_tunnelling_factor_at_the_highest_saddle": [1.1, 1.0, 1.0, 1.0]}, "run_times": ["search over shapes, conformers and spins, with the learned potential OrbMol-v2, 4 runs (5 to 8 atoms): 10 to 23 s each on 4 vCPUs (AMD EPYC, Intel Xeon).", "ωB97X-D3(BJ) relaxations and vibrations, and single points in four functionals, in PySCF (5 atoms): 24 s on 4 vCPUs (AMD EPYC).", "ωB97X-D3(BJ) relaxations and vibrations, and single points in four functionals, in PySCF, 3 runs (5 to 8 atoms): 83 to 576 s each on 8 vCPUs (AMD EPYC, Intel Xeon).", "search for a reaction's path, with the learned potential OrbMol-v2, 2 runs (13 atoms): 392 to 485 s each on 16 vCPUs (AMD EPYC).", "ωB97X-D3(BJ) saddle search and vibrations, and single points in four functionals, in PySCF (13 atoms): 3,599 s on 16 vCPUs (Intel Xeon).", "CCSD(T) in a triple-zeta basis, and MP2 in that and a quadruple-zeta one, in PySCF (13 atoms): 3,991 s on 32 vCPUs (Intel Xeon).", "CCSD(T) in a triple-zeta basis, and MP2 in that and a quadruple-zeta one, in PySCF, 2 runs (5 atoms): 44 to 143 s each on 4 vCPUs (AMD EPYC).", "CCSD(T) in a triple-zeta basis, and MP2 in that and a quadruple-zeta one, in PySCF (8 atoms): 1,452 s on 16 vCPUs (AMD EPYC).", "CCSD(T) in a triple-zeta basis, and MP2 in that and a quadruple-zeta one, in PySCF (8 atoms): 625 s on 8 vCPUs (AMD EPYC)."]}